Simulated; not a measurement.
{"formula": "Hf4Mn", "space_group": "I4/m", "property": "orbital make-up of the electronic states", "method": {"name": "r²SCAN, with Löwdin's projections of the states", "program": "our DFT code", "known_error": "In our tests on 61 crystals, our DFT code and VASP agreed within 0.05 eV on a centre and 1 point on a share nine times in ten, but another choice of orbitals often changes a share by 10 to 60% of itself, and typically moves a centre by 0.1 eV, or by 0.3 for an early metal's d and 0.7 for a metal's p."}, "notes": ["Our DFT code projects the states on free atoms' orbitals, made orthogonal by Löwdin's method, and our own script averages over energy, so counts and shares are approximate.", "A shell's centre is the mean energy of the middle 80% of its filled states, over all its element's atoms, and its marks are the means around their 10% and 90% points. Its count includes its share of the bonds, so a formally empty shell has one too.", "Energies are from the Fermi level, and states are counted down to −12 eV, or −17 for Hf 5d. A shell may have gaps between its marks, so its centre is a mean and needn't be a level. Weight in a distant band can pull a mark far out, and the centre too.", "Densities of states are of both spins, and are converged to about 5%, except beside narrow peaks and in dips. Those at the Fermi level are averaged over about 0.1 eV, so beside a steep edge they take in its tail.", "The rest of the states lies in shells that aren't named, such as most elements' outer s, or in no orbital, as between the atoms. Most metals' empty p shells aren't projected on, so their neighbours' counts and shares take in part of that weight.", "These states are calculated without spin–orbit coupling, which would split Hf 5d."], "structure": {"cell": {"a": 7.801, "c": 3.231}, "sites": [["Hf", "8h", 0.233, 0.4162, 0], ["Mn", "2a", 0, 0, 0]], "relaxed_in": "r²SCAN", "starting_structure": "a guess, made by putting other elements into a known structure and scaling its cell"}, "values": {"filled_shells": {"Hf 5d": {"electrons_per_atom": 3.1, "centre_eV": -1.77, "lower_mark_eV": -3.5, "upper_mark_eV": -0.4}, "Mn 3d": {"electrons_per_atom": 6.0, "centre_eV": -1.4, "lower_mark_eV": -2.7, "upper_mark_eV": -0.7}}, "states_at_the_fermi_level_per_eV_per_atom": 0.81, "mean_states_per_eV_per_atom_in_ranges_from_the_fermi_level": {"−1.5 to 0 eV": 1.41, "−0.3 to 0 eV": 0.91, "0 to 0.3 eV": 0.89, "0 to 1.5 eV": 0.9}, "shares_at_the_fermi_level_percent": {"Hf 5d": 77, "Mn 3d": 9, "the rest": 14}, "states_at_the_fermi_level_per_eV_per_atom_of_its_element": {"Hf 5d": 0.77, "Mn 3d": 0.38}}, "ground_state": {"method": "r²SCAN", "program": "our DFT code", "energy_above_hull_meV_per_atom": 82, "magnetic_order": "none"}, "notes_on_the_results": {"notes": ["Within 1.5 eV of the Fermi level the density of states, per eV and atom and averaged over about 0.1 eV, is highest (2.40) at −1.25 eV. It stays above half of that from −1.58 to −0.83 eV, which reaches beyond those 1.5 eV. Within 1.5 eV of the Fermi level it is lowest (0.47) at +0.90 eV."]}, "run_times": {"this_property": ["Our DFT code, r²SCAN single point with density of states (5 atoms, 12×12×12 k-mesh, 22×22×22 k-mesh for the density of states): 34 s on 16 vCPUs (AMD EPYC)."]}}